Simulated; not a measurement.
{"material": "One layer of ZrSe₂ on one polar layer of CuBiP₂Se₆, in both of its polarities", "series": ["One layer of a semiconductor on one of CuBiP₂Se₆: the semiconductor, and with it the polar layer's strain changes", "One layer of ZrSe₂ on one polar layer: the polar layer, and with it that layer's strain changes"], "method": "Plane-wave PAW DFT in VASP, with static nuclei and a dipole correction, for a free-standing stack. It's relaxed in r²SCAN+rVV10 at 600 eV and 6×6 k-points, and again in each of rev-vdW-DF2 and optB86b-vdW, on that method's own lattice. The cell has √3×√3 of the semiconductor, on its own lattice, over 1×1 of the polar layer, which is strained to fit it. Their lattices are 30° apart. HSE06-D3(BJ) gives single points on the r²SCAN+rVV10 structures, at 450 eV and 3×3 k-points. Levels are generalised Kohn–Sham ones, on the mesh and the lines of symmetry, or for HSE06 on its mesh and at the main method's edges and valleys. Spin–orbit coupling is left out unless it's named, and starts with spin were tried in r²SCAN+rVV10. Each layer's type of structure is assumed, and it may never have been made in that form. In each polarity, every registry in which the layers share a threefold axis was roughly relaxed in rev-vdW-DF2, with the semiconductor as it is and turned by 60°, and all methods take the lowest. No lower symmetry was tried. The FFT grids are set by hand, so that compared runs share them, and VASP warns wherever one is under its accurate size.", "definitions": "The binding energy is against the layers alone on the same lattice, per area of one interface, and a spacing is between the facing planes of atoms. The potential's step is the electrostatic potential in the vacuum above less that below, and so is positive where the dipole points up. An electron's vacuum level is that much higher below than above. The polarisation is the dipole per area, which is ε₀ times the step. The moved electrons are those that cross the middle of a gap as the layers are put together. A layer's edge is its highest filled or lowest empty state that lies mostly on its atoms, and is null if under 70% of that state does, if it may be a nearly free state, if the filled and empty bands cross, or if none was among the calculated bands.", "known_errors": ["These junctions weren't checked against measurements. The polar layer's strain moves its band edges, and a real junction would have a moiré in its place.", "These methods' gaps, HSE06's included, are usually under a free layer's quasiparticle gap, so they can close the gap, and move charge across it, where a real junction wouldn't.", "That coupling would move an edge on those atoms by tenths of an eV, and usually narrow the gap."], "doubts": ["HSE06-D3(BJ)'s energy between the polarities is probably too large. In the first four junctions with Cu it was about twice r²SCAN+rVV10's, and nearly all from D3's pairwise term."], "layers_from_the_bottom": [{"layer": "CuBiP₂Se₆", "structure": "of CuInP₂S₆'s type", "r²SCAN+rVV10": {"own_lattice_constant_A": 6.558, "strain_percent": 0.14, "size_of_its_own_step_V": 0.288}}, {"layer": "ZrSe₂", "structure": "octahedral (T)", "r²SCAN+rVV10": {"own_lattice_constant_A": 3.791, "strain_percent": 0.0, "size_of_its_own_step_V": 0.0}}], "polarities": {"its dipole towards the semiconductor, which lies on its side with the Cu": {"binding_energy_meV_per_A2": {"r²SCAN+rVV10": 17.33}, "spacing_A": {"r²SCAN+rVV10": 3.16, "rev-vdW-DF2": 3.06, "optB86b-vdW": 3.06}, "potential's_step_V": {"r²SCAN+rVV10": 0.178, "rev-vdW-DF2": 0.156, "optB86b-vdW": 0.156, "HSE06-D3(BJ)": 0.207}, "electrons_moved_up_to_the_semiconductor_1e12_per_cm2": {"r²SCAN+rVV10": [2.66]}, "gap_eV": {"r²SCAN+rVV10": 0.639, "HSE06": 1.09}, "valence_and_conduction_edges_against_the_vacuum_above_eV": {"r²SCAN+rVV10": [-5.812, -5.174], "HSE06": [-6.1, -5.01]}, "their_places_in_the_common_cell's_folded_zone": {"r²SCAN+rVV10": ["0.50 of the way from Γ to M, with 98% and 2% on the layers from the bottom", "M, with 1% and 99% on the layers from the bottom"], "HSE06": ["0.50 of the way from Γ to M, with 97% and 3% on the layers from the bottom", "M, with 1% and 99% on the layers from the bottom"]}, "alignment": {"r²SCAN+rVV10": "staggered, with the valence edge on the polar layer and the conduction edge on the semiconductor", "rev-vdW-DF2": "mixed, with the valence edge on both and the conduction edge on the semiconductor", "optB86b-vdW": "mixed, with the valence edge on both and the conduction edge on the semiconductor", "HSE06": "staggered, with the valence edge on the polar layer and the conduction edge on the semiconductor"}, "semiconductor's_valence_and_conduction_edges_over_the_polar_layer's_eV": {"r²SCAN+rVV10": [-0.209, -1.013], "rev-vdW-DF2": [null, -0.807], "optB86b-vdW": [null, -0.839], "HSE06": [-0.101, -1.094]}, "semiconductor's_edges_against_the_vacuum_below_the_polar_layer_eV": {"r²SCAN+rVV10": [-6.2, -5.352], "rev-vdW-DF2": [null, -5.509], "optB86b-vdW": [null, -5.472], "HSE06": [-6.409, -5.217]}}, "its dipole away from the semiconductor, which lies on its side without the Cu": {"binding_energy_meV_per_A2": {"r²SCAN+rVV10": 16.72}, "spacing_A": {"r²SCAN+rVV10": 3.17, "rev-vdW-DF2": 3.07, "optB86b-vdW": 3.07}, "potential's_step_V": {"r²SCAN+rVV10": -0.391, "rev-vdW-DF2": -0.462, "optB86b-vdW": -0.468, "HSE06-D3(BJ)": -0.352}, "electrons_moved_up_to_the_semiconductor_1e12_per_cm2": {"r²SCAN+rVV10": [2.61]}, "gap_eV": {"r²SCAN+rVV10": 0.852, "rev-vdW-DF2": 0.444, "optB86b-vdW": 0.436, "HSE06": 1.208}, "valence_and_conduction_edges_against_the_vacuum_above_eV": {"r²SCAN+rVV10": [-6.016, -5.164], "rev-vdW-DF2": [-5.78, -5.336], "optB86b-vdW": [-5.734, -5.298], "HSE06": [-6.21, -5.002]}, "their_places_in_the_common_cell's_folded_zone": {"r²SCAN+rVV10": ["Γ, with 2% and 98% on the layers from the bottom", "M, with 2% and 98% on the layers from the bottom"], "HSE06": ["Γ, with 0% and 100% on the layers from the bottom", "M, with 2% and 98% on the layers from the bottom"]}, "alignment": {"r²SCAN+rVV10": "straddling, with the valence edge on the semiconductor and the conduction edge on the semiconductor", "rev-vdW-DF2": "straddling, with the valence edge on the semiconductor and the conduction edge on the semiconductor", "optB86b-vdW": "straddling, with the valence edge on the semiconductor and the conduction edge on the semiconductor", "HSE06": "straddling, with the valence edge on the semiconductor and the conduction edge on the semiconductor"}, "semiconductor's_valence_and_conduction_edges_over_the_polar_layer's_eV": {"r²SCAN+rVV10": [0.064, -0.751], "rev-vdW-DF2": [0.305, -0.476], "optB86b-vdW": [0.306, -0.511], "HSE06": [0.157, -0.835]}, "semiconductor's_edges_against_the_vacuum_below_the_polar_layer_eV": {"r²SCAN+rVV10": [-5.625, -4.774], "rev-vdW-DF2": [-5.318, -4.874], "optB86b-vdW": [-5.266, -4.831], "HSE06": [-5.858, -4.65]}}}, "changes_as_the_dipole_turns_towards_the_semiconductor": {"energy_meV_per_A2": {"r²SCAN+rVV10": -0.61, "rev-vdW-DF2": -0.21, "optB86b-vdW": -0.28, "HSE06-D3(BJ)": -1.81}, "methods_agree_on_the_lower_polarity": "yes", "potential's_step_V": {"r²SCAN+rVV10": 0.569, "rev-vdW-DF2": 0.618, "optB86b-vdW": 0.624, "HSE06-D3(BJ)": 0.559}, "mean_electrostatic_potential_at_the_semiconductor's_atoms_over_the_polar_layer's_V": {"r²SCAN+rVV10": 0.281, "rev-vdW-DF2": 0.311, "optB86b-vdW": 0.314, "HSE06": 0.273}, "semiconductor's_valence_edge_over_the_polar_layer's_eV": {"r²SCAN+rVV10": -0.273, "HSE06": -0.258, "methods_agree_on_the_sign": "yes"}, "semiconductor's_conduction_edge_over_the_polar_layer's_eV": {"r²SCAN+rVV10": -0.262, "rev-vdW-DF2": -0.331, "optB86b-vdW": -0.328, "HSE06": -0.259, "methods_agree_on_the_sign": "yes"}}, "r²SCAN+rVV10_structure_with_the_dipole_towards_the_semiconductor": {"cell_A": [[5.6871, -3.2835, 0.0], [5.6871, 3.2835, 0.0], [0.0, 0.0, 24.0]], "fractional_positions": {"Cu": "0.0000 0.0000 0.4229", "Bi": "0.3333 0.3333 0.3561", "P": "0.6667 0.6667 0.4133; 0.6667 0.6667 0.3188", "Se": "0.6533 0.9936 0.4432; 0.3247 0.9578 0.2945; 0.3531 0.6533 0.4432; 0.7174 0.3247 0.2945; 0.9936 0.3531 0.4432; 0.9578 0.7174 0.2945; 0.3328 0.0000 0.5748; 0.6663 0.0001 0.7056; 0.6672 0.3328 0.5748; 0.0001 0.3336 0.7056; 0.0000 0.6672 0.5748; 0.3336 0.6663 0.7056", "Zr": "0.0000 0.0000 0.6403; 0.3333 0.3333 0.6401; 0.6667 0.6667 0.6404"}}, "run_times": ["r²SCAN+rVV10 relaxation in VASP, 2 runs (3 atoms): 80 to 218 s each on 8 vCPUs (AMD EPYC).", "r²SCAN+rVV10 relaxation in VASP, 4 runs (10 atoms): 534 to 2,035 s each on 16 vCPUs (AMD EPYC, Intel Xeon).", "rev-vdW-DF2 relaxation in VASP (3 atoms): 64 s on 8 vCPUs (AMD EPYC).", "rev-vdW-DF2 relaxation in VASP, 16 runs (10 to 19 atoms): 339 to 1,682 s each on 16 vCPUs (AMD EPYC, Intel Xeon).", "r²SCAN+rVV10 relaxation in VASP, 2 runs (19 atoms): 660 to 869 s each on 32 vCPUs (AMD EPYC).", "r²SCAN+rVV10 single point and bands in VASP, 2 runs (19 atoms): 875 to 1,073 s each on 32 vCPUs (AMD EPYC).", "r²SCAN+rVV10 single points in VASP (9 atoms): 883 s on 16 vCPUs (AMD EPYC).", "rev-vdW-DF2 single point and bands in VASP, 2 runs (19 atoms): 554 to 1,703 s each on 32 vCPUs (AMD EPYC, Intel Xeon).", "rev-vdW-DF2 single point and bands with spin–orbit coupling in VASP, 2 runs (19 atoms): 2,597 to 5,465 s each on 32 vCPUs (AMD EPYC).", "rev-vdW-DF2 single points in VASP (9 atoms): 493 s on 8 vCPUs (Intel Xeon).", "optB86b-vdW relaxation in VASP (3 atoms): 88 s on 8 vCPUs (AMD EPYC).", "optB86b-vdW relaxation in VASP, 4 runs (10 to 19 atoms): 461 to 1,061 s each on 16 vCPUs (AMD EPYC, Intel Xeon).", "optB86b-vdW single point and bands in VASP, 2 runs (19 atoms): 703 to 847 s each on 32 vCPUs (AMD EPYC).", "optB86b-vdW single points in VASP (9 atoms): 272 s on 8 vCPUs (AMD EPYC).", "r²SCAN+rVV10 single points with spin in VASP, 2 runs (19 atoms): 1,462 to 4,026 s each on 32 vCPUs (AMD EPYC).", "r²SCAN+rVV10 single points of the layers, together and alone, in VASP, 2 runs (19 atoms): 549 to 667 s each on 32 vCPUs (AMD EPYC, Intel Xeon).", "HSE06-D3(BJ) single point in VASP, 2 runs (19 atoms): 852 to 1,232 s each on 32 vCPUs (AMD EPYC)."]}